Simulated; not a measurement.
{"formula": "Tl3(B12H12)Cl", "space_group": "R-3m", "property": "Bader charges", "method": {"name": "r²SCAN, with Bader's analysis of the density", "program": "our DFT code", "known_error": "In our tests on over 100 crystals, our DFT code's and VASP's mean charges of an element differed by 0.01 e in the median, and by about 0.3 e at most, in perchlorates, where our DFT code's match a calculation with all the electrons."}, "notes": ["A Bader charge is not an oxidation state: in a salt it's usually smaller, and in an alloy it also counts how the atoms share the space.", "Our own script averages the atoms' charges, and gives any maximum of the density on a bond between two like atoms of a non-metal or metalloid to those atoms.", "The values leave out spin–orbit coupling.", "The remaining notes are on the crystal's structure and ground state.", "Without spin–orbit coupling, the gap in r²SCAN of a halide of Tl or Pb is typically about 10% too narrow.", "With spin–orbit coupling a gap in r²SCAN is usually too narrow, so it needn't be nearer the real one than the gap without."], "structure": {"cell": {"a": 9.954, "c": 11.128}, "sites": [["Tl", "9d", 0.5, 0, 0.5], ["B", "18h", 0.0592, 0.9408, 0.3797], ["B", "18h", 0.0961, 0.9039, 0.5286], ["H", "18h", 0.1009, 0.8991, 0.294], ["H", "18h", 0.1642, 0.8358, 0.5511], ["Cl", "3a", 0, 0, 0]], "relaxed_in": "r²SCAN", "starting_structure": "a guess, made by putting other elements into another crystal's structure, and relaxing or resizing it with learned potentials"}, "values": {"mean_charges_e": {"Tl": 0.81, "B": 0.5, "H": -0.64, "Cl": -0.76}, "mean_basin_volumes_Å3": {"Tl": 31.1, "B": 6.5, "H": 9.4, "Cl": 33.9}}, "ground_state": {"method": "r²SCAN", "program": "our DFT code", "energy_above_hull_meV_per_atom": 2, "magnetic_order": "none"}, "run_times": {"this_property": ["Our DFT code, r²SCAN single point with Bader charges (28 atoms, 128 k-points): 29 s on 4 vCPUs (Intel Xeon)."]}}